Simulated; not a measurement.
{"property": "segregation of a dopant, solute or vacancy to a planar fault", "host": "Si", "host_structure": "diamond-cubic", "fault": "extrinsic stacking fault on (1 1 1)", "guest": "interstitial Fe, neutral", "series": ["Interstitials at the extrinsic stacking fault on (1 1 1) in diamond-cubic Si"], "definition": "A segregation energy is that of the cell with the guest at a site, less that with it at the reference, 15.3 Å from the fault's middle. A negative one means that the fault binds the guest. The record is for this charge alone, which needn't be the stable one.", "method": "r²SCAN in VASP 6.6.1, with plane waves and PAW, in a fixed periodic cell of 240 sites, in which the faults lie 31 Å apart and the guest 13.3 Å from its images. The learned potential PET-MAD, which knows no charge, relaxed 17 starts, in the empty spheres and bonds near the fault and far from it. r²SCAN relaxed every atom from 10 starts, among them the potential's lowest forms, shaken and without symmetry. It took the PAW files Si and Fe, and our own optimiser moved the atoms. Any Bader charges are critic2's, on VASP's grid, and any moments are within the PAW spheres. The plane waves had a cutoff of 350 eV, with Gaussian smearing of 0.01 eV, and energies are taken to zero width. The k-mesh was 2×2×1, shifted off Γ. Each final structure was run with and without spin, unless it had closed shells and a gap of over 0.4 eV, and the lower state kept. HSE06 and PBEsol repeated the main sites as single points on r²SCAN's structures, at 350 and 350 eV. The structures were scaled by 0.999 for PBEsol, which brings the pure host to that functional's own volume. HSE06 began from r²SCAN's spin, at the one k-point (¼, ¼, ¼) and with a coarser grid for the orbitals, and its energies add r²SCAN's change from those to its own mesh and grid. There is no spin–orbit coupling, and no vibration or temperature. Neighbours are listed out to 2.87 Å, or to 1.22 times the nearest one's distance if that is more. The clean fault's and the perfect crystal's values are from smaller cells, with their own meshes and cutoffs.", "known_errors": "No segregation energy has been checked against a measurement. Wider or longer cells moved ten guests' energies by 0.003 eV (3%) on average, and at most by 0.019. A search with about three times the starts, and harder shakes, changed one of 32 cases drawn at random by over 0.01 eV: an interstitial H, by 0.08. None of those guests had a lone pair. Any checks and tests that are quoted were made in another program, our DFT code, on like cells. On 33 cases in semiconductors, the two programs' segregation energies differed on average by 0.005 eV (2%) in r²SCAN and 0.004 (2%) in HSE06, and at most by 0.04 of 1.5 eV.", "segregation_energy_on_the_lowest_site_found_in_or_beside_the_fault_eV": {"r2SCAN": -0.003, "HSE06": 0.11, "PBEsol": -0.224}, "agreement": "The methods disagree on the sign. They span 0.334, or 297% of their mean size.", "sites": [{"height_ang": -0.41, "segregation_energy_eV": {"r2SCAN": 0.038, "HSE06": 0.031, "PBEsol": 0.057}, "r2SCAN": {"neighbours_ang": "3 Si at 2.385, 1 Si at 2.398, 3 Si at 2.723, 3 Si at 2.733", "bader_charge_e": 0.2, "moment_muB": 2.01, "gap_on_a_mesh_that_misses_the_band_edges_eV": 0.67}}, {"height_ang": 1.57, "segregation_energy_eV": {"r2SCAN": 0.508}, "r2SCAN": {"neighbours_ang": "2 Si at 2.287, 2 Si at 2.340, 1 Si at 2.352, 1 Si at 2.357", "bader_charge_e": 0.0, "moment_muB": 1.83, "gap_on_a_mesh_that_misses_the_band_edges_eV": 0.47}}, {"height_ang": -2.02, "segregation_energy_eV": {"r2SCAN": 0.62}, "r2SCAN": {"neighbours_ang": "3 Si at 2.322, 2 Si at 2.400, 1 Si at 2.403", "bader_charge_e": 0.0, "moment_muB": 1.97, "gap_on_a_mesh_that_misses_the_band_edges_eV": 0.6}}, {"height_ang": 3.15, "segregation_energy_eV": {"r2SCAN": -0.003, "HSE06": 0.11, "PBEsol": -0.224}, "r2SCAN": {"neighbours_ang": "2 Si at 2.196, 5 Si at 2.492, 1 Si at 2.495", "bader_charge_e": -0.1, "moment_muB": 1.77, "gap_on_a_mesh_that_misses_the_band_edges_eV": 0.73}}, {"height_ang": -12.58, "segregation_energy_eV": {"r2SCAN": 0.662}, "r2SCAN": {"neighbours_ang": "2 Si at 2.286, 2 Si at 2.341, 2 Si at 2.358", "bader_charge_e": 0.0, "moment_muB": 1.84, "gap_on_a_mesh_that_misses_the_band_edges_eV": 0.43}}, {"height_ang": -12.98, "segregation_energy_eV": {"r2SCAN": 0.001}, "r2SCAN": {"neighbours_ang": "4 Si at 2.389, 6 Si at 2.727", "bader_charge_e": 0.2, "moment_muB": 2.02, "gap_on_a_mesh_that_misses_the_band_edges_eV": 0.73}}, {"height_ang": -15.33, "role": "the reference", "stands_at_eV": 0.0, "r2SCAN": {"neighbours_ang": "4 Si at 2.390, 6 Si at 2.726", "bader_charge_e": 0.2, "moment_muB": 2.02, "gap_on_a_mesh_that_misses_the_band_edges_eV": 0.73}}, {"height_ang": 15.72, "segregation_energy_eV": {"r2SCAN": 0.659}, "r2SCAN": {"neighbours_ang": "2 Si at 2.285, 2 Si at 2.348, 2 Si at 2.352", "bader_charge_e": 0.0, "moment_muB": 1.84, "gap_on_a_mesh_that_misses_the_band_edges_eV": 0.44}}], "relaxation_volume_at_the_reference_from_the_cell's_pressure_r2SCAN_ang3": 0.3, "clean_fault_r2SCAN": {"energy_mJ_per_m2": 42.3, "expansion_along_the_normal_ang": 0.036, "volume_for_each_site_ang3": 20.15}, "perfect_crystal_r2SCAN": {"space_group": "Fd-3m (227)", "unstrained_cell_to_which_the_indices_refer": {"a_ang": 5.44, "b_ang": 5.44, "c_ang": 5.44, "alpha": 90.0, "beta": 90.0, "gamma": 90.0}, "bulk_modulus_at_fixed_shape_and_sites_GPa": 98, "unstrained_gap_on_its_own_denser_mesh_eV": 0.78}, "structures_r2SCAN": {"about": "The atoms are those nearest the guest, in Å from it, with z along the fault's normal.", "cell_ang": [[11.54, -6.663, 0.0], [0.0, 13.325, 0.0], [0.0, 0.0, 31.444]], "at_a_height_of_3.15_ang": ["Fe 0.000 0.000 0.000", "Si 0.000 -0.001 -2.195", "Si 0.001 0.002 2.196", "Si 1.899 1.096 -1.180", "Si -1.900 1.097 -1.181", "Si 0.000 -2.194 -1.181", "Si 0.000 -2.192 1.185", "Si -1.899 1.097 1.186", "Si 1.900 1.098 1.187", "Si -1.915 3.321 -1.963", "Si 1.916 3.321 -1.963", "Si -3.834 -0.001 -1.964", "Si -1.918 -3.320 -1.963", "Si 1.919 -3.319 -1.964", "Si 3.834 -0.001 -1.963", "Si 1.919 -3.318 1.969", "Si -3.834 -0.001 1.969", "Si -1.918 -3.319 1.970", "Si -1.914 3.323 1.969", "Si 3.835 -0.001 1.969", "Si 1.917 3.323 1.969"], "at_the_reference": ["Fe 0.000 0.000 0.000", "Si -1.950 -1.126 0.795", "Si 0.001 2.254 0.795", "Si 0.001 0.000 -2.391", "Si 1.953 -1.127 0.795", "Si 0.002 -2.226 1.572", "Si -1.927 -1.112 -1.575", "Si 1.928 1.113 1.573", "Si -1.927 1.114 1.573", "Si 0.000 2.227 -1.575", "Si 1.929 -1.113 -1.575"]}, "run_times": ["r²SCAN relaxation of the perfect crystal, in VASP (2 atoms): 40 s on 16 vCPUs (AMD EPYC).", "r²SCAN relaxation of a fault, with single points of it and of the perfect crystal, in VASP (20 atoms): 206 s on 32 vCPUs (AMD EPYC).", "a search of a guest's sites and forms on the learned potential PET-MAD (240 atoms): 193 s on 16 vCPUs (AMD EPYC).", "r²SCAN runs of the wide cell without a guest, in VASP, 2 runs (240 atoms): 1,035 to 2,368 s each on 32 vCPUs (AMD EPYC).", "r²SCAN relaxation and single point of a guest at one site, in VASP, 10 runs (241 atoms): 4,776 to 15,990 s each on 32 vCPUs (AMD EPYC, Intel Xeon).", "HSE06 single points on r²SCAN's structures, in VASP, 3 runs (241 atoms): 3,113 to 7,081 s each on 32 vCPUs (AMD EPYC, Intel Xeon).", "PBEsol search for the perfect crystal's volume, in VASP (2 atoms): 10 s on 16 vCPUs (Intel Xeon).", "PBEsol single points on r²SCAN's structures, in VASP, 3 runs (241 atoms): 2,020 to 5,107 s each on 32 vCPUs (AMD EPYC)."]}